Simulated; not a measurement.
{"formula": "CuCoPdS4", "space_group": "Imma", "property": "orbital make-up of the electronic states", "method": {"name": "r²SCAN, with Löwdin's projections of the states", "program": "our DFT code", "known_error": "In our tests on 61 crystals, our DFT code and VASP agreed within 0.05 eV on a centre and 1 point on a share nine times in ten, but another choice of orbitals often changes a share by 10 to 60% of itself, and typically moves a centre by 0.1 eV, or by 0.3 for an early metal's d and 0.7 for a metal's p."}, "notes": ["Our DFT code projects the states on free atoms' orbitals, made orthogonal by Löwdin's method, and our own script averages over energy, so counts and shares are approximate.", "A shell's centre is the mean energy of the middle 80% of its filled states, over all its element's atoms, and its marks are the means around their 10% and 90% points. Its count includes its share of the bonds, so a formally empty shell has one too.", "Energies are from the Fermi level, and states are counted down to −12 eV, or −17 for S 3p. A shell may have gaps between its marks, so its centre is a mean and needn't be a level. Weight in a distant band can pull a mark far out, and the centre too.", "Densities of states are of both spins, and are converged to about 5%, except beside narrow peaks and in dips. Those at the Fermi level are averaged over about 0.1 eV, so beside a steep edge they take in its tail.", "The rest of the states lies in shells that aren't named, such as most elements' outer s, or in no orbital, as between the atoms. Most metals' empty p shells aren't projected on, so their neighbours' counts and shares take in part of that weight.", "The remaining notes are on the crystal's structure and ground state.", "r²SCAN puts Cu's and Ag's filled d levels too high, so such a compound's gap is typically 0.6 to 1.1 eV too narrow, and can close."], "structure": {"cell": {"a": 6.787, "b": 6.916, "c": 9.705}, "sites": [["Cu", "4e", 0, 0.25, 0.6287], ["Pd", "4a", 0, 0, 0], ["Co", "4c", 0.25, 0.25, 0.25], ["S", "8h", 0, 0.0299, 0.2454], ["S", "8i", 0.2388, 0.25, 0.0175]], "relaxed_in": "r²SCAN", "starting_structure": "a guess, made by putting other elements into a known structure and scaling its cell"}, "values": {"filled_shells": {"Cu 3d": {"electrons_per_atom": 9.6, "centre_eV": -2.56, "lower_mark_eV": -4.3, "upper_mark_eV": -1.3}, "Pd 4d": {"electrons_per_atom": 8.5, "centre_eV": -4.47, "lower_mark_eV": -6.4, "upper_mark_eV": -2.4}, "Co 3d": {"electrons_per_atom": 7.6, "centre_eV": -2.09, "lower_mark_eV": -4.6, "upper_mark_eV": -0.9}, "S 3p": {"electrons_per_atom": 4.6, "centre_eV": -4.06, "lower_mark_eV": -6.5, "upper_mark_eV": -1.1}}, "states_at_the_fermi_level_per_eV_per_atom": 0.04, "mean_states_per_eV_per_atom_in_ranges_from_the_fermi_level": {"−1.5 to 0 eV": 0.71, "−0.3 to 0 eV": 0.24, "0 to 0.3 eV": 0.084, "0 to 1.5 eV": 0.49}, "shares_at_the_fermi_level_percent": {"S 3p": 65, "Cu 3d": 19, "Pd 4d": 7, "Co 3d": 4, "the rest": 5}, "states_at_the_fermi_level_per_eV_per_atom_of_its_element": {"Cu 3d": 0.053, "Pd 4d": 0.02, "Co 3d": 0.013, "S 3p": 0.046}}, "ground_state": {"method": "r²SCAN", "program": "our DFT code", "energy_above_hull_meV_per_atom": 0, "magnetic_order": "none"}, "notes_on_the_results": {"notes": ["Within 1.5 eV of the Fermi level the density of states, per eV and atom and averaged over about 0.1 eV, is highest (1.37) at −1.40 eV. Within 1.5 eV of the Fermi level it is lowest (0.033) at +0.05 eV."]}, "run_times": {"this_property": ["Our DFT code, r²SCAN single point with density of states (14 atoms, 7×7×7 k-mesh, 12×12×12 k-mesh for the density of states): 43 s on 16 vCPUs (AMD EPYC)."]}}